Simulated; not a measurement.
{"reaction": "SiHCl3 + H → SiHCl2 + HCl", "what": "Abstraction in the gas: H takes Cl from Si.", "about": "One reaction of two uncharged molecules in the gas. The first is a precursor for atomic layer or chemical vapour deposition, a fragment of one or the product of its earlier exchanges, and the other a co-reactant, etchant, by-product or radical that it may meet. Such reactions run where doses overlap, and are only analogues of those on a surface. The reaction was listed by rule, so the same pair may react faster in another way, and its molecules may never have been made. Each is taken as a monomer, though some, such as BH3 and many of Al's, dimerise. Formulas show which atoms are joined, and no multiple bonds.", "method": {"program": "PySCF 2.15.1, in Gaussian basis sets with density fitting. Elements beyond Kr have scalar-relativistic core potentials, and lighter ones no relativity.", "search": "The learned potential OrbMol-v2 searched each molecule's shapes, conformers and spins. It sought the path from random guesses with the bonds half made, and by drawing the free molecules together, and followed each saddle down on both sides. Isomers of one complex are taken to interconvert freely.", "structures": "The lowest few forms of each molecule and the lowest path's saddles were relaxed in ωB97X-D3(BJ), in def2-TZVP with def2-SVP on C and H. So were that path's intermediates, and the reactants' complex and the deepest one where the potential binds them by over 34 kJ/mol, in one whole spin. That functional also gave the harmonic vibrations (by finite differences), the dipoles, the Mayer bond orders and the Hirshfeld charges, whose free atoms are spherical, spin-restricted Hartree–Fock ones.", "energies": "Single points on those structures in def2-TZVPD, with no counterpoise correction. ωB97M-V is the main method, and each molecule has the spin that is lowest in it. Open shells are unrestricted, and so is a singlet saddle, pair's complex or molecule with a partly filled d shell, where ωB97X-D3(BJ) finds that lower. Those states were tested for stability only in that functional, from which the others start. The d⁰ molecules of Cr, Ru and Os were tested too, unless a doubt says otherwise, but are taken as open shells only where all four functionals prefer that by 8 kJ/mol or more, since exact exchange favours it. Other singlet molecules are restricted and untested. r²SCAN has no exact exchange, and usually puts barriers too low. Spin–orbit coupling is left out, but for the levels of free O, OH and halogen atoms, which are from separate first-order PBE0 runs in our DFT code.", "CCSD(T)": "On restricted Hartree–Fock orbitals with a frozen core, in def2-TZVPP, plus MP2's change on going to def2-QZVPP. It isn't extrapolated to a complete basis. Transition metals' outer s and p shells, and the d shells of Ga to Br and In to I, are correlated in these valence bases with no counterpoise correction, which overbinds their saddles and complexes (by up to 26 kJ/mol, or 39%, in a few tests in MP2).", "thermal_terms": "Ideal gases at 1 bar, of rigid rotors with unscaled harmonic vibrations, each in one conformer. The entropy of modes under about 100 cm⁻¹ is damped by Grimme's formula. All the methods share these terms.", "rates": "Transition-state theory from the free reactants over each saddle, with Eckart's tunnelling. That is in series with their meeting, as hard spheres 5 Å across, and with the products' parting, by detailed balance with such a meeting (or for a single product, with its falling apart at kT/h). They're forward rates, in the limit of high pressure, with any complex in a steady state. An error of 10 kJ/mol changes one eightfold at 300 °C. The shared entropies' error can be tenfold too, and isn't in the spread."}, "known_errors": ["Against measurements on small molecules, ωB97M-V missed three of our five marks. Its reaction enthalpies are off by 7 kJ/mol on average (8%) in 27 cases with no transition metal, which passed, and by 20 (24%) in 14 with one, which missed. Its 16 rates of abstraction are off threefold on average, which passed. Its 12 other rates are off twentyfold, and their changes between like cases by 106%, which missed. The worst are its only two of transition metals: Ti(NMe2)4 with NH3 is ten million times too slow, for no known reason, and Fe(CO)4 with H2, which changes spin, 20,000 times too fast. Its 20 activation energies are off by 7 kJ/mol (42%), which missed. In that order CCSD(T), which lacks that Ti case, is off by 6%, 16%, elevenfold, eightfold and 21%. Four more cases have no calculated rate. Nearly all the rates are of silanes and germanes, and none is of Mo, W, Ru, Rh or Ir, nor of an exchange between centres, a silylation, an addition to an oxo or a transfer of O.", "In 47 random cases with a rate, most of them small, a separate search from other random starts gave one over ten times higher in 1 (2%), by 300,000 times, and over ten times lower in 2.", "DFT refines only the potential's lowest saddle for a stage, unless that fails. "], "molecules": {"SiHCl3": {"spin": "singlet", "reacting_bonds": ["Si–Cl 2.03 Å, order 1.22"], "charges_e": ["Si +0.35"], "dipole_D": 0.83, "symmetry_number": 3}, "H": {"spin": "doublet", "dipole_D": 0.0, "symmetry_number": 1}, "SiHCl2": {"spin": "doublet", "dipole_D": 1.08, "symmetry_number": 1}, "HCl": {"spin": "singlet", "reacting_bonds": ["H–Cl 1.28 Å, order 0.99"], "dipole_D": 1.26, "symmetry_number": 1}}, "reaction_enthalpy_at_298_K_kJ_mol": {"ωB97M-V": 37.3, "PW6B95-D3(BJ)": 27.9, "PBE0-D3(BJ)": 29.2, "r²SCAN-D4": 23.7, "CCSD(T)": 31.2, "range": "13.6 kJ/mol, 46% of their mean size", "signs": "agree"}, "of_which_zero_point_kJ_mol": 9.7, "reaction_entropy_at_298_K_J_mol_K": 54.8, "ωB97M-V_reaction_free_energy_at_1_bar_kJ_mol": {"100 °C": 16.9, "200 °C": 11.7, "300 °C": 6.8, "400 °C": 2.1}, "paths": [{"whole_spin": "doublet", "tries": 216, "path": "The lowest found. A lower one may exist.", "stages": [{"saddle_between": "the reactants' complex and the products' complex, by descents in DFT", "imaginary_mode_cm-1": "171i", "enthalpy_over_the_free_reactants_at_298_K_kJ_mol": {"ωB97M-V": 77.0, "PW6B95-D3(BJ)": 59.7, "PBE0-D3(BJ)": 60.2, "r²SCAN-D4": 48.7, "CCSD(T)": 79.5, "range": "30.8 kJ/mol, 47% of their mean size", "signs": "agree"}, "of_which_zero_point_kJ_mol": 13.4, "entropy_at_298_K_J_mol_K": -87.6, "parting": ["Si–Cl 2.29 Å, order 0.75"], "forming": ["H–Cl 1.93 Å, order 0.24"], "other_bonds_between_the_two": ["Si–H 1.61 Å, order 0.57"], "charge_on_the_first_reactants_atoms_e": -0.04, "spin_on_them": 0.72, "structure_Å": "Cl 0.00 0.00 0.00; Si -1.07 -1.44 1.03; H -1.63 -2.25 -0.06; Cl -0.57 -3.30 2.27; Cl -2.53 -0.54 2.11; H 0.16 -1.53 2.06"}]}], "rates": {"°C": [100, 200, 300, 400], "log10_rate_constant_cm3_per_molecule_and_s": {"ωB97M-V": [-21.8, -19.4, -17.8, -16.7], "PW6B95-D3(BJ)": [-19.4, -17.5, -16.2, -15.4], "PBE0-D3(BJ)": [-19.4, -17.5, -16.3, -15.4], "r²SCAN-D4": [-17.8, -16.3, -15.2, -14.5], "CCSD(T)": [-22.1, -19.7, -18.0, -16.9], "range": [4.3, 3.4, 2.8, 2.4]}, "ωB97M-V_log10_chance_per_collision": [-13.1, -10.8, -9.2, -8.2], "ωB97M-V_limited_at_300_°C_by": "a saddle", "ωB97M-V_tunnelling_factor_at_the_highest_saddle": [1.0, 1.0, 1.0, 1.0]}, "run_times": ["search over shapes, conformers and spins, with the learned potential OrbMol-v2, 3 runs (2 to 5 atoms): 10 to 15 s each on 4 vCPUs (AMD EPYC).", "ωB97X-D3(BJ) relaxations and vibrations, and single points in four functionals, in PySCF (5 atoms): 83 s on 8 vCPUs (Intel Xeon).", "ωB97X-D3(BJ) relaxations and vibrations, and single points in four functionals, in PySCF, 3 runs (1 to 4 atoms): 3 to 81 s each on 4 vCPUs (AMD EPYC).", "search for a reaction's path, with the learned potential OrbMol-v2, 2 runs (6 atoms): 109 to 229 s each on 16 vCPUs (AMD EPYC).", "ωB97X-D3(BJ) saddle search and vibrations, and single points in four functionals, in PySCF (6 atoms): 422 s on 8 vCPUs (AMD EPYC).", "CCSD(T) in a triple-zeta basis, and MP2 in that and a quadruple-zeta one, in PySCF (6 atoms): 730 s on 8 vCPUs (AMD EPYC).", "CCSD(T) in a triple-zeta basis, and MP2 in that and a quadruple-zeta one, in PySCF, 4 runs (1 to 5 atoms): 2 to 143 s each on 4 vCPUs (AMD EPYC)."]}